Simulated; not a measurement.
{"formula": "La2Pt4P3", "space_group": "I-4m2", "property": "plasma frequency and Fermi velocity", "method": {"name": "r²SCAN", "program": "The DFT code and BoltzTraP2 26.3.1", "known_error": "In our tests on 28 metals, its plasma frequencies missed the measured ones by 13% in the median and were mostly too high, most of all in the magnets Fe and FeSn, at 1.7 and 2.6 times the measured."}, "notes": ["BoltzTraP2 interpolated the bands from 302 irreducible k-points. The sums over the Fermi surface are at 300 K, without spin–orbit coupling. The plasma frequency is Drude's, unscreened. All electrons are taken to have one mean free path λ, which isn't calculated. Correlations that make electrons heavier are left out."], "values": {"plasma_frequency_eV": 2.82, "rms_fermi_velocity_1e5_m_per_s": 4.47, "resistivity_times_mean_free_path_1e-16_ohm_m2": 33.1, "lowest_plasma_frequency_eV": 1.61, "highest_plasma_frequency_eV": 3.26, "resistivity_times_mean_free_path_along_best_axis_1e-16_ohm_m2": 24.9, "resistivity_times_mean_free_path_along_worst_axis_1e-16_ohm_m2": 98.9}, "structure": {"cell": {"a": 4.203, "c": 19.248}, "sites": [["La", "4e", 0, 0, 0.1283], ["Pt", "4e", 0, 0, 0.3046], ["Pt", "4f", 0, 0.5, 0.5002], ["P", "2c", 0, 0.5, 0.25], ["P", "4e", 0, 0, 0.4278]], "relaxed_in": "r²SCAN", "starting_structure": "a guess, made by putting other elements into another crystal's structure, and relaxing or resizing it with learned potentials"}, "ground_state": {"method": "r²SCAN", "program": "dft", "energy_above_hull_meV_per_atom": 0, "magnetic_order": "none"}, "notes_on_the_results": {"notes": ["The plasma frequency is 3.26 eV in the ab plane and 1.61 along c, with a root mean square of 2.82. On their own k-mesh, these sums have 0.29 states per eV and atom at the Fermi level.", "The resistivity times λ is 24.9 × 10⁻¹⁶ Ω m² in the ab plane and 98.9 along c, with a harmonic mean of 33.1."]}, "run_times": {"this_property": ["r²SCAN single point with band energies (9 atoms, 256 k-points, bands at 60 k-points): 30 s on 4 vCPUs (AMD EPYC).", "r²SCAN single point with band energies, 4 runs (9 atoms, 256 k-points): from 14 s (bands at 302 k-points) to 26 s (bands at 157 k-points) on 16 vCPUs (AMD EPYC), summing to 84 s.", "BoltzTraP2, band interpolation and Boltzmann transport, 3 runs (9 atoms, 5 bands): from 4 s (60 irreducible k-points) to 5 s (302 irreducible k-points) on 4 vCPUs (AMD EPYC), summing to 13 s.", "Together these used 25 vCPU-minutes."]}}